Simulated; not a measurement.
{"formula": "Ba3LaIrO6", "space_group": "R-3c", "property": "lattice thermal conductivity", "of": {"temperature_K": 300}, "method": {"name": "the phonons' Boltzmann equation with three-phonon, four-phonon and isotope scattering, and wave-like tunnelling between branches, on forces from r²SCAN", "program": "The DFT code, phono3py 4.13 and FourPhonon 1.3, with our own scripts for the force constants", "known_error": "In our test of r²SCAN near 300 K on 44 crystals that are bonded in three dimensions, it lay typically 13% above single crystals' measured values and 50% above polycrystals', and one in ten was off by a factor of 2."}, "notes": ["The crystal is taken as perfectly ordered, and any mixing of its elements on one kind of site, as in a solid solution, would usually lower the conductivity, and greatly if their masses differ widely.", "The conductivity is a mean over directions, for the perfect lattice as it is at 0 K, whether or not that survives to this temperature.", "The force constants were fitted to the forces in 64 randomly displaced supercells, with Born charges found by perturbation theory with r²SCAN.", "The strongest bonds set the cubic forces' share, which says little of a loosely held atom.", "The carriers' medians are weighted by the heat that each mode carries, and that of the free path needn't be the product of the other two. These medians follow whichever modes still carry the heat, so more scattering can raise them.", "Branches are counted from the lowest at each wavevector.", "The phonons' mesh has 375 wavevectors, and a listed mode's share of the heat is that of all its equivalent wavevectors together. The modes nearest Γ also stand for the longer waves that the mesh misses, so their shares, and those of the lowest frequencies, depend on the mesh.", "Tunnelling between branches is in the conductivity, and is left out of the shares of the heat and of the medians.", "Wavevectors q are in the reciprocal axes of the conventional cell.", "The values leave out spin–orbit coupling.", "The remaining notes are on the crystal's structure and ground state.", "In our tests on compounds of Rh, Ir, Pd, Pt or Au with oxygen or a halogen, the gap in r²SCAN was typically 30 to 50% narrower than HSE06's, which may itself be too wide.", "With spin–orbit coupling a gap in r²SCAN is usually too narrow, so it needn't be nearer the real one than the gap without."], "values": {"conductivity_W_per_m_K": 4.2, "conductivity_by_axis_W_per_m_K": {"a": 3.6, "b": 3.6, "c": 5.4}, "isotopically_pure_conductivity_W_per_m_K": 4.2, "conductivity_in_100_nm_grains_W_per_m_K": 3.0, "conductivity_by_axis_within_one_100_nm_grain_W_per_m_K": {"a": 2.6, "b": 2.6, "c": 3.9}, "frequency_below_which_heat_is_carried_in_100_nm_grains_cm-1": {"50%": 64, "90%": 148}, "percent_of_heat_by_the_lowest_three_branches_in_100_nm_grains": 56, "lattice_thermal_diffusivity_mm2_per_s": 2.0, "isochoric_heat_capacity_MJ_per_m3_K": 2.13, "heat_carriers": {"median_free_path_nm": 27, "median_speed_km_per_s": 2.3, "median_lifetime_ps": 11, "percent_of_heat_capacity_that_carries_half_the_heat": 1.1}, "frequency_below_which_heat_is_carried_cm-1": {"50%": 56, "90%": 132}, "percent_of_heat_by_frequency_cm-1": {"0 to 20": 9, "20 to 40": 24, "40 to 60": 22, "60 to 80": 19, "80 to 100": 8, "100 to 120": 7, "120 to 140": 3, "140 to 160": 3, "160 to 180": 0, "180 to 200": 1, "over 200": 5}, "percent_of_heat_by_branch": {"1": 19, "2": 22, "3": 25, "4": 5, "5": 3, "6": 1, "7 to 66": 25}, "modes_that_carry_the_most_heat": [{"branch": 3, "at": "q = (1/5, 0, 0)", "equivalent_wavevectors": 6, "frequency_cm-1": 33, "speed_km_per_s": 4.4, "lifetime_ps": 27, "percent_of_heat": 4.8}, {"branch": 3, "at": "q = (0, 0, 1/5)", "equivalent_wavevectors": 2, "frequency_cm-1": 30, "speed_km_per_s": 5.2, "lifetime_ps": 56, "percent_of_heat": 3.5}, {"branch": 1, "at": "q = (1/5, 0, 0)", "equivalent_wavevectors": 6, "frequency_cm-1": 17, "speed_km_per_s": 2.3, "lifetime_ps": 63, "percent_of_heat": 3.1}, {"branch": 2, "at": "q = (1/5, 0, 0)", "equivalent_wavevectors": 6, "frequency_cm-1": 19, "speed_km_per_s": 2.5, "lifetime_ps": 46, "percent_of_heat": 2.7}, {"branch": 3, "at": "q = (1/5, 0, 1/5)", "equivalent_wavevectors": 6, "frequency_cm-1": 44, "speed_km_per_s": 4.6, "lifetime_ps": 18, "percent_of_heat": 2.7}, {"branch": 3, "at": "q = (0, 1/5, 1/5)", "equivalent_wavevectors": 6, "frequency_cm-1": 43, "speed_km_per_s": 4.5, "lifetime_ps": 17, "percent_of_heat": 2.6}, {"branch": 2, "at": "q = (0, 1/5, 1/5)", "equivalent_wavevectors": 6, "frequency_cm-1": 25, "speed_km_per_s": 2.6, "lifetime_ps": 43, "percent_of_heat": 2.2}, {"branch": 2, "at": "q = (1/5, 0, 1/5)", "equivalent_wavevectors": 6, "frequency_cm-1": 25, "speed_km_per_s": 2.6, "lifetime_ps": 44, "percent_of_heat": 2.2}], "heat_capacity_weighted_anharmonic_linewidth_percent_of_frequency": 2.1, "cubic_forces_at_classical_thermal_displacements_percent_of_harmonic": 17, "four_phonon_percent_of_heat_carrying_phonons_scattering": 4, "tunnelling_percent_of_conductivity": 9}, "structure": {"cell": {"a": 10.362, "c": 11.957}, "sites": [["Ba", "18e", 0.3686, 0, 0.25], ["La", "6a", 0, 0, 0.25], ["Ir", "6b", 0, 0, 0], ["O", "36f", 0.0203, 0.174, 0.3932]], "relaxed_in": "r²SCAN", "starting_structure": "a guess, made by putting other elements into another crystal's structure, and relaxing or resizing it with learned potentials"}, "ground_state": {"method": "r²SCAN", "program": "dft", "energy_above_hull_meV_per_atom": 0, "magnetic_order": "none"}, "notes_on_the_results": {"notes": ["The conductivity would be 4% higher without four-phonon scattering, and unchanged in the relaxation-time approximation.", "Our own correction for the longest sound waves, which phono3py's mesh samples poorly, gives 11% of the conductivity.", "The grains' walls are taken to scatter every phonon. The conductivity in grains includes 0.37 W/(m K) of tunnelling, which was calculated again with the walls' scattering added to the modes' widths. The values by axis within one grain include tunnelling.", "Tunnelling isn't calculated again for the mean values without four-phonon scattering and with one isotope of each element, but is held at 0.37 W/(m K).", "By the fitted force constants, the lowest optical mode at Γ is 76 cm⁻¹, moving the atoms mostly perpendicular to c, with 56% of its kinetic energy on Ba and 39% on La; and the lowest mode of the waves that double the cell, at q = (1/2, 0, 1/2), is 52 cm⁻¹, moving the atoms mostly perpendicular to c, with 55% of its kinetic energy on Ba, 20% on La and 16% on Ir. A mode can be low because its atoms are heavy, so these shares needn't show which atom is held most loosely.", "A separate calculation of its harmonic spectrum, by frozen waves, found no imaginary mode at its own wavevectors."]}, "run_times": {"this_property": ["Drawing of randomly displaced supercells: 2 s on 4 vCPUs (AMD EPYC).", "r²SCAN single point, 68 runs: from 12 s (66 atoms, 6 k-points) to 69 s (110 atoms, 12 k-points) on 16 vCPUs (AMD EPYC), summing to 30 min.", "r²SCAN DFPT permittivity and Born charges with their ground state (22 atoms, 54 k-points, further k-points of its own for the field's response): 24 s on 16 vCPUs (AMD EPYC).", "phono3py and FourPhonon, phonon Boltzmann transport with three-phonon scattering and randomly sampled four-phonon processes, after a fit of force constants to given forces (22 atoms, 375 three-phonon q-points): 5.7 min on 16 vCPUs (AMD EPYC).", "Together these used 9.7 vCPU-hours."]}}